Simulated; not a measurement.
{"reaction": "AlH(CH3)2 + BBr3 → AlH(CH3)Br + BBr2CH3", "what": "Exchange of ligands in the gas: CH3 on Al changes places with Br on the B of BBr3.", "about": "One reaction of two uncharged molecules in the gas. The first is a precursor for atomic layer or chemical vapour deposition, a fragment of one or the product of its earlier exchanges, and the other a co-reactant, etchant, by-product or radical that it may meet. Such reactions run where doses overlap, and are only analogues of those on a surface. The reaction was listed by rule, so the same pair may react faster in another way, and its molecules may never have been made. Each is taken as a monomer, though some, such as BH3 and many of Al's, dimerise. Formulas show which atoms are joined, and no multiple bonds.", "method": {"program": "PySCF 2.15.1, in Gaussian basis sets with density fitting. Elements beyond Kr have scalar-relativistic core potentials, and lighter ones no relativity.", "search": "The learned potential OrbMol-v2 searched each molecule's shapes, conformers and spins. It sought the path from random guesses with the bonds half made, and by drawing the free molecules together, and followed each saddle down on both sides. Isomers of one complex are taken to interconvert freely.", "structures": "The lowest few forms of each molecule and the lowest path's saddles were relaxed in ωB97X-D3(BJ), in def2-TZVP with def2-SVP on C and H. So were that path's intermediates, and the reactants' complex and the deepest one where the potential binds them by over 34 kJ/mol, in one whole spin. That functional also gave the harmonic vibrations (by finite differences), the dipoles, the Mayer bond orders and the Hirshfeld charges, whose free atoms are spherical, spin-restricted Hartree–Fock ones.", "energies": "Single points on those structures in def2-TZVPD, with no counterpoise correction. ωB97M-V is the main method, and each molecule has the spin that is lowest in it. Open shells are unrestricted, and so is a singlet saddle, pair's complex or molecule with a partly filled d shell, where ωB97X-D3(BJ) finds that lower. Those states were tested for stability only in that functional, from which the others start. The d⁰ molecules of Cr, Ru and Os were tested too, unless a doubt says otherwise, but are taken as open shells only where all four functionals prefer that by 8 kJ/mol or more, since exact exchange favours it. Other singlet molecules are restricted and untested. r²SCAN has no exact exchange, and usually puts barriers too low. Spin–orbit coupling is left out, but for the levels of free O, OH and halogen atoms, which are from separate first-order PBE0 runs in our DFT code.", "CCSD(T)": "On restricted Hartree–Fock orbitals with a frozen core, in def2-TZVPP, plus MP2's change on going to def2-QZVPP. It isn't extrapolated to a complete basis. Transition metals' outer s and p shells, and the d shells of Ga to Br and In to I, are correlated in these valence bases with no counterpoise correction, which overbinds their saddles and complexes (by up to 26 kJ/mol, or 39%, in a few tests in MP2).", "thermal_terms": "Ideal gases at 1 bar, of rigid rotors with unscaled harmonic vibrations, each in one conformer. The entropy of modes under about 100 cm⁻¹ is damped by Grimme's formula. All the methods share these terms.", "rates": "Transition-state theory from the free reactants over each saddle, with Eckart's tunnelling. That is in series with their meeting, as hard spheres 5 Å across, and with the products' parting, by detailed balance with such a meeting (or for a single product, with its falling apart at kT/h). They're forward rates, in the limit of high pressure, with any complex in a steady state. An error of 10 kJ/mol changes one eightfold at 300 °C. The shared entropies' error can be tenfold too, and isn't in the spread."}, "known_errors": ["Against measurements on small molecules, ωB97M-V missed three of our five marks. Its reaction enthalpies are off by 7 kJ/mol on average (8%) in 27 cases with no transition metal, which passed, and by 20 (24%) in 14 with one, which missed. Its 16 rates of abstraction are off threefold on average, which passed. Its 12 other rates are off twentyfold, and their changes between like cases by 106%, which missed. The worst are its only two of transition metals: Ti(NMe2)4 with NH3 is ten million times too slow, for no known reason, and Fe(CO)4 with H2, which changes spin, 20,000 times too fast. Its 20 activation energies are off by 7 kJ/mol (42%), which missed. In that order CCSD(T), which lacks that Ti case, is off by 6%, 16%, elevenfold, eightfold and 21%. Four more cases have no calculated rate. Nearly all the rates are of silanes and germanes, and none is of Mo, W, Ru, Rh or Ir, nor of an exchange between centres, a silylation, an addition to an oxo or a transfer of O.", "In 47 random cases with a rate, most of them small, a separate search from other random starts gave one over ten times higher in 1 (2%), by 300,000 times, and over ten times lower in 2.", "DFT refines only the potential's lowest saddle for a stage, unless that fails. "], "molecules": {"AlH(CH3)2": {"spin": "singlet", "reacting_bonds": ["Al–C 1.95 Å, order 1.06"], "charges_e": ["Al +0.55"], "dipole_D": 0.75, "symmetry_number": 2}, "BBr3": {"spin": "singlet", "reacting_bonds": ["B–Br 1.89 Å, order 1.38"], "charges_e": ["B +0.09"], "dipole_D": 0.0, "symmetry_number": 6}, "AlH(CH3)Br": {"spin": "singlet", "reacting_bonds": ["Al–Br 2.26 Å, order 1.15"], "charges_e": ["Al +0.52"], "dipole_D": 1.99, "symmetry_number": 1}, "BBr2CH3": {"spin": "singlet", "reacting_bonds": ["B–C 1.55 Å, order 1.23"], "charges_e": ["B +0.14"], "dipole_D": 1.53, "symmetry_number": 2}}, "reaction_enthalpy_at_298_K_kJ_mol": {"ωB97M-V": -120.5, "PW6B95-D3(BJ)": -118.3, "PBE0-D3(BJ)": -119.0, "r²SCAN-D4": -119.2, "CCSD(T)": -118.8, "range": "2.2 kJ/mol, 2% of their mean size", "signs": "agree"}, "of_which_zero_point_kJ_mol": 5.9, "reaction_entropy_at_298_K_J_mol_K": 10.4, "ωB97M-V_reaction_free_energy_at_1_bar_kJ_mol": {"100 °C": -124.4, "200 °C": -125.3, "300 °C": -126.3, "400 °C": -127.1}, "paths": [{"whole_spin": "singlet", "tries": 192, "path": "The lowest found. A lower one may exist.", "stages": [{"saddle_between": "the reactants' complex and the products' complex, by descents in DFT", "imaginary_mode_cm-1": "292i", "enthalpy_over_the_free_reactants_at_298_K_kJ_mol": {"ωB97M-V": 2.7, "PW6B95-D3(BJ)": -0.8, "PBE0-D3(BJ)": -3.1, "r²SCAN-D4": -0.2, "CCSD(T)": 4.5, "range": "7.6 kJ/mol, of values near zero", "signs": "differ"}, "of_which_zero_point_kJ_mol": 6.0, "entropy_at_298_K_J_mol_K": -180.3, "parting": ["Al–C 2.00 Å, order 0.90", "B–Br 1.97 Å, order 1.07"], "forming": ["Al–Br 2.61 Å, order 0.37", "B–C 2.52 Å, order 0.22"], "charge_on_the_first_reactants_atoms_e": -0.13, "structure_Å": "Al 0.00 0.00 0.00; C 1.86 0.58 -0.08; H 2.56 -0.24 0.17; H 2.06 1.42 0.61; H 2.12 0.92 -1.09; C -1.27 1.54 -0.05; H -0.86 2.44 0.42; H -1.08 1.63 -1.14; H -2.36 1.56 0.03; H -0.52 -1.35 -0.64; Br -2.32 1.92 2.98; B -1.91 0.32 2.06; Br -3.28 -0.82 1.40; Br -0.21 -0.56 2.54"}], "lowest_complexes_found": [{"what": "the products' complex", "enthalpy_over_the_free_reactants_at_298_K_kJ_mol": {"ωB97M-V": -232.6, "PW6B95-D3(BJ)": -237.5, "PBE0-D3(BJ)": -242.6, "r²SCAN-D4": -238.1, "range": "10.0 kJ/mol, 4% of their mean size", "signs": "agree"}, "entropy_at_298_K_J_mol_K": -170.3, "parting": ["Al–C 3.65 Å, order 0.00", "B–Br 3.94 Å, order 0.00"], "forming": ["Al–Br 2.25 Å, order 1.17", "B–C 1.57 Å, order 1.29"], "other_bonds_between_the_two": ["Al–B 2.49 Å, order 0.19", "Al–Br 2.35 Å, order 0.80", "H–B 1.27 Å, order 0.59"], "charge_on_the_first_reactants_atoms_e": 0.21}, {"what": "the reactants' complex", "enthalpy_over_the_free_reactants_at_298_K_kJ_mol": {"ωB97M-V": -128.1, "PW6B95-D3(BJ)": -132.4, "PBE0-D3(BJ)": -138.0, "r²SCAN-D4": -130.7, "range": "9.9 kJ/mol, 7% of their mean size", "signs": "agree"}, "entropy_at_298_K_J_mol_K": -168.2, "parting": ["Al–C 1.93 Å, order 1.18", "B–Br 2.14 Å, order 0.72"], "forming": ["Al–Br 2.40 Å, order 0.68", "B–C 3.68 Å, order 0.00"], "other_bonds_between_the_two": ["Al–B 2.52 Å, order 0.14", "H–B 1.25 Å, order 0.63"], "charge_on_the_first_reactants_atoms_e": 0.15}]}], "rates": {"°C": [100, 200, 300, 400], "log10_rate_constant_cm3_per_molecule_and_s": {"ωB97M-V": [-16.2, -15.9, -15.7, -15.5], "PW6B95-D3(BJ)": [-15.7, -15.5, -15.4, -15.2], "PBE0-D3(BJ)": [-15.4, -15.3, -15.2, -15.1], "r²SCAN-D4": [-15.8, -15.6, -15.4, -15.3], "CCSD(T)": [-16.4, -16.1, -15.8, -15.6], "range": [1.0, 0.8, 0.6, 0.5]}, "ωB97M-V_log10_chance_per_collision": [-6.7, -6.5, -6.3, -6.1], "ωB97M-V_limited_at_300_°C_by": "a saddle", "ωB97M-V_tunnelling_factor_at_the_highest_saddle": [1.0, 1.0, 1.0, 1.0]}, "doubts": ["Some of these results are doubtful; see the notes after them."], "notes_on_the_results": {"doubts": ["Its highest saddle lies below the free reactants in electronic energy, where transition-state theory overstates the rate. No barrier was sought on the way into the complex before it."]}, "run_times": ["search over shapes, conformers and spins, with the learned potential OrbMol-v2, 4 runs (4 to 10 atoms): 14 to 19 s each on 4 vCPUs (AMD EPYC).", "ωB97X-D3(BJ) relaxations and vibrations, and single points in four functionals, in PySCF, 2 runs (7 to 10 atoms): 106 to 110 s each on 4 vCPUs (AMD EPYC).", "ωB97X-D3(BJ) relaxations and vibrations, and single points in four functionals, in PySCF, 2 runs (4 to 7 atoms): 130 to 142 s each on 8 vCPUs (AMD EPYC).", "search for a reaction's path, with the learned potential OrbMol-v2, 2 runs (14 atoms): 457 to 771 s each on 16 vCPUs (AMD EPYC).", "ωB97X-D3(BJ) saddle search and vibrations, and single points in four functionals, in PySCF (14 atoms): 2,641 s on 8 vCPUs (AMD EPYC).", "ωB97X-D3(BJ) relaxation of a complex, its vibrations, and single points in four functionals, in PySCF, 2 runs (14 atoms): 1,000 to 1,009 s each on 8 vCPUs (AMD EPYC).", "CCSD(T) in a triple-zeta basis, and MP2 in that and a quadruple-zeta one, in PySCF (14 atoms): 3,080 s on 32 vCPUs (AMD EPYC).", "CCSD(T) in a triple-zeta basis, and MP2 in that and a quadruple-zeta one, in PySCF (10 atoms): 158 s on 4 vCPUs (AMD EPYC).", "CCSD(T) in a triple-zeta basis, and MP2 in that and a quadruple-zeta one, in PySCF, 3 runs (4 to 7 atoms): 59 to 246 s each on 8 vCPUs (AMD EPYC)."]}